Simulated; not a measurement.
{"property": "nucleation of a metal on a surface: a small cluster, flat against heaped", "metal": "Ta", "atoms": 2, "substrate": "bare α-Al₂O₃(0001)", "series": ["Ta clusters on bare α-Al₂O₃(0001), by the number of atoms", "Clusters of 2 atoms on bare α-Al₂O₃(0001), by the metal", "Clusters of 2 Ta atoms, by the substrate"], "slab": "The slab was cut from the bulk crystal, with 4 Al–O₃–Al layers, of which the lowest is held. Its back is bare and relaxed. Its cell has 140 atoms.", "method": "Plane-wave PAW DFT, with a dipole correction, a 2×2 k-mesh and 0.03 eV of Gaussian smearing, from which the energies are extrapolated to none. r²SCAN+rVV10 (cutoff 570 eV) chose the structures. PBEsol (510 eV) and rev-vdW-DF2 (510 eV) relaxed those again wherever they give a value, with no wider search. All are on r²SCAN+rVV10's lattice. HSE06+D3(BJ) (510 eV) gives single points on r²SCAN+rVV10's structures. In the DFT code each final energy had a search for lower electronic states with collinear spins, which doesn't try every magnetic order. There is no spin–orbit, zero-point or thermal term, and no vibrations were calculated. The free atom is in each method's lowest state, which needn't be the real atom's.", "search": "The learned potentials PET-MAD-S v1.6.0 and PET-OMat-S v1.0.0 (with D3) and a third one relaxed 350 random, grown and altered starts, and any that split or came within 4.3 Å of its periodic image was dropped. r²SCAN+rVV10 at 450 eV on a 1×1 k-mesh shifted off Γ began to relax 13 of their low structures, and went on with 7, of which 3 had the full settings. A potential also chose some of the relaxations' steps, but every structure here ends on DFT's own forces (at most 0.06 eV/Å, or 0.08 in the other relaxed methods).", "definitions": "A cluster is heaped if an atom sits on top of others, or stands over 1.2 Å above one and clearly further from the slab, so an upright one counts. Any other is called flat, and can be tilted, puckered or even three-dimensional. Either may be a saddle. One under which a bond of the slab has parted counts apart, as reacted. Reactions, alloying and defects weren't searched for. But for their difference, the energies are of the lower of flat and heaped, and a positive binding is a gain.", "known_errors": "This method missed our own marks against measurements. In r²SCAN+rVV10, dimers' binding on metals had a median error of 47% (0.09 eV; always guessing the measured median gives 34%), too strong in 6 of 14, with the right sign in 10 of 11 changes over 0.1 eV. Lone atoms' binding, nearly all on metals, had a median error of 26% (0.53 eV; always guessing the measured median gives 15%), too strong in 21 of 26, with the right sign in 48 of 62 changes over 0.1 eV. Whether the flat cluster of six is the lower gave the observed wetting in 50 of 59 pairs, and wrongly said 'wets' in 9 and 'does not wet' in 0, while guessing that metals alone are wetted gets 50. No nitride, silica or passivated face was among these. A search of twice the effort from another seed, on 25 random pairs of this sort, ended over 0.1 eV lower for 8 of 129 structures and as much higher for 1 (by at most 1.2 eV, or 11% of that one's binding against free atoms). It found 6 forms that the first hadn't, and missed 3. With a denser mesh (and a metal one layer thicker) or a wider sheet, the binding per atom of 12 clusters of four against free atoms moved by at most 0.09 eV (2%). Heaped less flat moved by at most 0.11 eV (10% of its mean size), but for one case whose new search missed the lowest heap, by 2.0 eV.", "energies_eV": {"heaped less flat, for the whole cluster (positive if flat is lower)": {"r²SCAN+rVV10": 0.82, "PBEsol": 0.86, "rev-vdW-DF2": 0.77, "HSE06+D3(BJ)": 0.61}, "binding per atom, against lone adatoms": {"r²SCAN+rVV10": 0.9, "PBEsol": 1.11, "rev-vdW-DF2": 0.99, "HSE06+D3(BJ)": 0.86}, "binding of the last atom, against a lone adatom": {"r²SCAN+rVV10": 1.79, "PBEsol": 2.21, "rev-vdW-DF2": 1.97, "HSE06+D3(BJ)": 1.71}, "energy per atom over the bulk metal": {"r²SCAN+rVV10": 3.61, "PBEsol": 3.76, "rev-vdW-DF2": 3.52}, "binding per atom, against free atoms": {"r²SCAN+rVV10": 4.7, "PBEsol": 5.17, "rev-vdW-DF2": 4.73, "HSE06+D3(BJ)": 4.52}}, "agreement_on_the_sign": {"heaped less flat, for the whole cluster (positive if flat is lower)": "all 4 methods agree", "binding per atom, against lone adatoms": "all 4 methods agree"}, "structures_in_r²SCAN+rVV10": {"surface_cell_ang": [[12.58, 0.0], [-6.29, 10.89]], "flat": {"shape": "a line", "raised_atoms": 0, "distances_between_neighbours_ang": [2.43], "each_atom's_nearest_in_the_slab_ang": ["O 2.09, O 2.18", "O 2.09, O 2.29"], "heights_over_the_clean_slab's_highest_atom_but_H_ang": [1.46, 1.64], "largest_move_of_a_slab_atom_but_H_ang": 0.54, "bader_charge_e": 0.93, "atoms'_Hirshfeld_moments_muB": [0.2, 0.9], "moment_of_the_cell_muB": 2.0, "highest_filled_and_lowest_empty_level_on_the_mesh_from_the_vacuum_eV": [-4.03, -3.03], "binding_within_the_cluster_lifted_off_and_frozen_eV": 3.64, "binding_of_that_frozen_cluster_to_the_slab_eV": 5.75, "distance_to_its_periodic_image_ang": 10.2, "atoms_from_its_middle_ang": ["Ta -0.59 1.06 -0.09", "Ta 0.59 -1.06 0.09"], "nearest_slab_atoms_ang": ["O 0.42 1.05 -1.91", "O -0.30 -1.61 -1.72", "O -2.04 0.55 -1.64", "O 2.16 -0.97 -1.58", "O -1.17 2.93 -1.69", "Al 1.74 2.03 -1.03", "Al -1.90 -1.14 -1.02", "Al 2.61 -2.65 -1.07", "Al 0.82 -0.54 -2.74", "Al -0.94 1.54 -3.06", "O 1.35 -3.63 -1.74"]}, "heaped": {"shape": "a line", "raised_atoms": 1, "distances_between_neighbours_ang": [2.37], "each_atom's_nearest_in_the_slab_ang": ["Al 2.83", "O 2.03, O 2.18, O 2.20"], "heights_over_the_clean_slab's_highest_atom_but_H_ang": [3.13, 1.36], "largest_move_of_a_slab_atom_but_H_ang": 0.62, "bader_charge_e": 0.46, "atoms'_Hirshfeld_moments_muB": [1.6, 0.2], "moment_of_the_cell_muB": 2.0, "highest_filled_and_lowest_empty_level_on_the_mesh_from_the_vacuum_eV": [-3.99, -2.82], "binding_within_the_cluster_lifted_off_and_frozen_eV": 3.82, "binding_of_that_frozen_cluster_to_the_slab_eV": 4.75, "distance_to_its_periodic_image_ang": 11.2, "atoms_from_its_middle_ang": ["Ta 0.78 0.09 0.89", "Ta -0.78 -0.09 -0.89"], "nearest_slab_atoms_ang": ["O 0.46 -0.41 -2.46", "O -2.02 -0.88 -2.49", "O -1.18 1.50 -2.37", "Al -1.77 -2.53 -1.72", "Al 1.80 0.62 -1.70", "Al -0.91 0.05 -3.78"]}}, "states_in_HSE06+D3(BJ)": {"flat": {"moment_of_the_cell_muB": 2.0, "highest_filled_and_lowest_empty_level_on_the_mesh_from_the_vacuum_eV": [-4.18, -2.64]}, "heaped": {"moment_of_the_cell_muB": 2.0, "highest_filled_and_lowest_empty_level_on_the_mesh_from_the_vacuum_eV": [-4.17, -2.42]}, "clean slab": {"band_edges_from_the_vacuum_on_a_3x3_mesh_through_Gamma_eV": [-7.36, -1.19]}, "D3's_part_of_heaped_less_flat_which_can_jump_with_coordination_eV": 0.13}, "lone_adatom": {"binding_against_the_free_atom_eV": {"r²SCAN+rVV10": 3.8, "PBEsol": 4.06, "rev-vdW-DF2": 3.75, "HSE06+D3(BJ)": 3.67}, "in_r²SCAN+rVV10": {"each_atom's_nearest_in_the_slab_ang": ["O 2.08, O 2.15, O 2.15"], "heights_over_the_clean_slab's_highest_atom_but_H_ang": [1.36], "largest_move_of_a_slab_atom_but_H_ang": 0.6, "bader_charge_e": 0.73, "atoms'_Hirshfeld_moments_muB": [1.3], "moment_of_the_cell_muB": 1.0, "highest_filled_and_lowest_empty_level_on_the_mesh_from_the_vacuum_eV": [-4.2, -3.07]}}, "free_atom's_unpaired_electrons": {"r²SCAN+rVV10": 3.0, "PBEsol": 3.0, "rev-vdW-DF2": 3.0, "HSE06+D3(BJ)": 3.0}, "bulk_metal_cohesive_energy_eV": {"r²SCAN+rVV10": 8.3, "PBEsol": 8.93, "rev-vdW-DF2": 8.26}, "clean_slab_in_r²SCAN+rVV10": {"band_edges_from_the_vacuum_on_a_3x3_mesh_through_Gamma_eV": [-6.64, -1.28]}, "run_times": ["relaxations with a learned potential, and not DFT, 6 runs (141 to 142 atoms): 1 to 20 s each on one shared H100.", "search for a cluster's structures on the learned potential PET-MAD-S v1.6.0, 2 runs (141 to 142 atoms): 729 to 771 s each on 8 vCPUs (AMD EPYC).", "search for a cluster's structures on the learned potential PET-OMat-S v1.0.0, 2 runs (141 to 142 atoms): 266 to 846 s each on 8 vCPUs (AMD EPYC, Intel Xeon).", "r²SCAN+rVV10 points of a first look at a cluster, in the DFT code, 8 runs (141 to 142 atoms): 220 to 310 s each on 8 vCPUs (AMD EPYC).", "r²SCAN+rVV10 points of a first look at a cluster (first steps chosen on PET-MAD-S v1.6.0, corrected to them), in the DFT code, 5 runs (141 to 142 atoms): 278 to 540 s each on 8 vCPUs (AMD EPYC).", "r²SCAN+rVV10 points of a first look at a cluster (first steps chosen on PET-OMat-S v1.0.0, corrected to them), in the DFT code, 8 runs (141 to 142 atoms): 236 to 504 s each on 8 vCPUs (AMD EPYC).", "r²SCAN+rVV10 points that relax a cluster, in the DFT code, 3 runs (142 atoms): 189 to 264 s each on 8 vCPUs (AMD EPYC).", "r²SCAN+rVV10 points that relax a cluster (first steps chosen on PET-MAD-S v1.6.0, corrected to them), in the DFT code, 4 runs (141 to 142 atoms): 143 to 349 s each on 8 vCPUs (AMD EPYC).", "r²SCAN+rVV10 points that relax a cluster (first steps chosen on PET-OMat-S v1.0.0, corrected to them), in the DFT code, 4 runs (141 to 142 atoms): 181 to 1,511 s each on 8 vCPUs (AMD EPYC).", "r²SCAN+rVV10 points that relax a cluster, with the search for lower states, in the DFT code, 3 runs (142 atoms): 860 to 1,690 s each on 16 vCPUs (AMD EPYC).", "PBEsol points that relax a cluster, with the search for lower states, in the DFT code, 2 runs (142 atoms): 316 to 335 s each on 16 vCPUs (AMD EPYC).", "rev-vdW-DF2 points that relax a cluster, with the search for lower states, in the DFT code, 2 runs (142 atoms): 408 to 426 s each on 16 vCPUs (AMD EPYC).", "HSE06+D3(BJ) single point of a cluster on its slab, with the search for lower states, in the DFT code, 2 runs (141 to 142 atoms): 59 to 67 s each on one H200.", "r²SCAN+rVV10 single points of a cluster lifted off its slab, with the search for lower states, in the DFT code, 2 runs (2 atoms): 85 to 124 s each on 8 vCPUs (AMD EPYC).", "HSE06+D3(BJ) single point of a cluster on its slab, with the search for lower states, in the DFT code (142 atoms): 105 s on one H100.", "r²SCAN+rVV10 relaxation of a clean slab (140 atoms): 141 s on 16 vCPUs (AMD EPYC).", "test of whether clusters break a slab's bonds, on the learned potential PET-MAD-S v1.6.0 (144 atoms): 282 s on 4 vCPUs (AMD EPYC).", "test of whether clusters break a slab's bonds, on the learned potential PET-OMat-S v1.0.0 (144 atoms): 212 s on 4 vCPUs (AMD EPYC).", "drawing of a cluster's random starts, 14 runs (141 to 146 atoms): 1 to 2 s each on 4 vCPUs (AMD EPYC).", "r²SCAN+rVV10 points that relax a cluster, with the search for lower states (first steps chosen on PET-OMat-S v1.0.0, corrected to them), in the DFT code (141 atoms): 421 s on 16 vCPUs (AMD EPYC).", "PBEsol relaxation of a clean slab, 2 runs (140 atoms): 16 to 102 s each on 16 vCPUs (AMD EPYC).", "PBEsol points that relax a cluster, with the search for lower states (first steps chosen on PET-OMat-S v1.0.0, corrected to them), in the DFT code (141 atoms): 341 s on 16 vCPUs (AMD EPYC).", "rev-vdW-DF2 relaxation of a clean slab, 2 runs (140 atoms): 31 to 101 s each on 16 vCPUs (AMD EPYC).", "rev-vdW-DF2 points that relax a cluster, with the search for lower states (first steps chosen on PET-OMat-S v1.0.0, corrected to them), in the DFT code (141 atoms): 277 s on 16 vCPUs (AMD EPYC).", "r²SCAN+rVV10 single point of a clean slab, with the search for lower states, in the DFT code (140 atoms): 116 s on 16 vCPUs (AMD EPYC).", "r²SCAN+rVV10 states of a free atom in the DFT code (1 atoms): 64 s on 8 vCPUs (AMD EPYC).", "r²SCAN+rVV10 relaxation of a bulk metal in the DFT code (1 atoms): 18 s on 8 vCPUs (AMD EPYC).", "r²SCAN+rVV10 single point of a clean slab, for its band edges, in the DFT code (140 atoms): 9 s on one H200.", "PBEsol single point of a clean slab, with the search for lower states, in the DFT code (140 atoms): 68 s on 16 vCPUs (AMD EPYC).", "PBEsol states of a free atom in the DFT code (1 atoms): 22 s on 8 vCPUs (AMD EPYC).", "PBEsol relaxation of a bulk metal in the DFT code (1 atoms): 12 s on 8 vCPUs (AMD EPYC).", "rev-vdW-DF2 single point of a clean slab, with the search for lower states, in the DFT code (140 atoms): 81 s on 16 vCPUs (AMD EPYC).", "rev-vdW-DF2 states of a free atom in the DFT code (1 atoms): 44 s on 8 vCPUs (AMD EPYC).", "rev-vdW-DF2 relaxation of a bulk metal in the DFT code (1 atoms): 13 s on 8 vCPUs (AMD EPYC).", "HSE06+D3(BJ) single point of a clean slab, with the search for lower states, in the DFT code (140 atoms): 42 s on one H200.", "HSE06+D3(BJ) states of a free atom in the DFT code (1 atoms): 63 s on 8 vCPUs (AMD EPYC).", "HSE06+D3(BJ) single point of a clean slab, for its band edges, in the DFT code (140 atoms): 13 s on one H200."]}